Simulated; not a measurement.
{"formula": "La3TiAl8", "space_group": "R3m", "property": "Bader charges", "method": {"name": "r²SCAN, with Bader's analysis of the density", "program": "our DFT code", "known_error": "In our tests on over 100 crystals, our DFT code's and VASP's mean charges of an element differed by 0.01 e in the median, and by about 0.3 e at most, in perchlorates, where our DFT code's match a calculation with all the electrons."}, "notes": ["Sites are numbered by element in the order of the structure's list, and are given only where an element's atoms differ by 0.05 e or more.", "A Bader charge is not an oxidation state: in a salt it's usually smaller, and in an alloy it also counts how the atoms share the space.", "Our own script averages the atoms' charges, and gives any maximum of the density on a bond between two like atoms of a non-metal or metalloid to those atoms.", "Electrons between the atoms, as in an electride, count as an atom's unless the density has a maximum there.", "The remaining notes are on the crystal's structure and ground state.", "r²SCAN can give a metal moments that are too large, or that the real one lacks, and can choose the wrong order."], "structure": {"cell": {"a": 5.611, "c": 27.785}, "sites": [["La", "3a", 0, 0, 0], ["La", "3a", 0, 0, 0.1263], ["La", "3a", 0, 0, 0.5034], ["Ti", "3a", 0, 0, 0.6243], ["Al", "3a", 0, 0, 0.3135], ["Al", "3a", 0, 0, 0.8145], ["Al", "9b", 0.1661, 0.8339, 0.8999], ["Al", "9b", 0.1676, 0.8324, 0.3946]], "relaxed_in": "r²SCAN", "starting_structure": "a guess, made by putting other elements into a known structure and scaling its cell"}, "values": {"mean_charges_e": {"La": 1.06, "Ti": 0.9, "Al": -0.51}, "charges_of_unlike_sites_e": {"Al1": -0.57, "Al2": -0.54, "Al3": -0.5, "Al4": -0.49}, "mean_basin_volumes_Å3": {"La": 23.0, "Ti": 16.4, "Al": 20.9}}, "ground_state": {"method": "r²SCAN", "program": "our DFT code", "energy_above_hull_meV_per_atom": 102, "magnetic_order": "ferromagnetic"}, "run_times": {"this_property": ["Our DFT code, r²SCAN single point with Bader charges (12 atoms, 400 k-points, spin-polarised): 40 s on 16 vCPUs (AMD EPYC)."]}}